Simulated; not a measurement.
{"what": "One Ar atom of 25 eV hits a monolayer of MoS₂, along the normal, as an ion from a plasma would", "aimed_at": "a point 0.1 Å from the middle of the widest gap between the top atoms", "series": "Other records change one of the energy, the projectile, the angle, the aim and the surface.", "method": "Born–Oppenheimer dynamics on r²SCAN forces from plane-wave PAW DFT in VASP, at a cutoff of 400 eV, with the PAW files S_GW, Mo_sv_GW and Ar_GW, the Γ point, Gaussian smearing of 0.08 eV and no dipole correction. Our script moved the atoms by velocity Verlet, with a varying time step. The slab was relaxed in r²SCAN, to forces of 0.01 eV/Å, and starts at rest, with no thermal or zero-point motion. The Ar arrives as a neutral atom with 25 eV far from the surface, and stands for an ion that has been neutralised on its way in. Atoms over 7.1 Å to the side of the first contact have a weak friction, which takes up what would have spread sideways, unless the projectile has touched them or they're off their sites. Spin-polarised states are tried as atoms come loose. They're also tried every 70 steps while a bond is broken. If a trial's state is lower, and the atom or group that gains the moment is loose, that gets the difference back as motion, having been pulled back by too high a state. Otherwise the difference is lost. Whatever comes clear of the slab is taken out of the cell, and its energy is corrected for the rest of its way by calculating it and the slab apart. The run ends 60 fs after the last atom had 1 eV or was on its way out, or at a limit of time or steps. It goes on for up to 510 fs after the hardest collision while a halogen, or a projectile heavier than He, is driven in and most of the energy is potential, since it may then rebound. If a bond has changed, or the slab has gained or lost an atom, it's then relaxed with its back held, which is a sudden quench.", "surface": "The sheet has the bulk crystal's lattice, and hangs free. For this impact it was repeated sideways, to 2.25 times the area. The cell is Mo₃₆S₇₂, over 314 Å², and 3.1 Å thick.", "known_errors": "This is one trajectory, and no yield or mean. The first collision changes smoothly with the aim and the energy, but what leaves and what damage stays can change wholly with a shift of a few tenths of an Å, as a real surface's vibrations would bring. The surface is undamaged, where one under a plasma is soon disordered. The electrons stay in their ground state, so an ion's neutralisation energy and any heating of the electrons are left out. Along the part of its path that lies no more than 1 Å outside the slab, Lindhard and Scharff's formula puts the projectile's loss to them at 0.9 eV (3% of its energy), which is only a rough guide for so slow an atom. The usual cells' sizes and frictions were tested with the learned potential NEP89 and a ZBL repulsion, on 780 impacts of Ar at 25 to 75 eV on 13 surfaces, against cells of about 800 to 1,500 atoms, which for the amorphous ones were wider but no deeper. The projectile's fate was the same in 97%, and the energy that it kept differed by a mean 0.4% of the impact's. Where either cell lost an atom off its top, both lost as many in about 70%. The counts of broken bonds differed by 28% of their mean. The sheet has no substrate, which would stiffen it, and could catch or send back what passes through. This sort of impact hasn't been checked against measurements.", "depths": "Depths count down from the host's top, which is the highest atom of its own elements in the slab at rest, outside any loose molecule, and are negative above that. Bonds are judged by distance.", "first_atoms_near_the_line_of_flight_in_r²SCAN": [{"atom": "S", "depth_Å": 0.0, "off_the_line_by_Å": 1.73, "bonded_to": "3 Mo", "its_shortest_bond_Å": 2.4, "Bader_charge_e": -0.65}, {"atom": "S", "depth_Å": 0.0, "off_the_line_by_Å": 1.87, "bonded_to": "3 Mo", "its_shortest_bond_Å": 2.4, "Bader_charge_e": -0.65}, {"atom": "S", "depth_Å": 0.0, "off_the_line_by_Å": 1.9, "bonded_to": "3 Mo", "its_shortest_bond_Å": 2.4, "Bader_charge_e": -0.65}, {"atom": "Mo", "depth_Å": 1.56, "off_the_line_by_Å": 1.77, "bonded_to": "6 S", "its_shortest_bond_Å": 2.4, "Bader_charge_e": 1.29}], "outcome_in_r²SCAN": "The Ar is reflected, and keeps 5.10 eV (20.4% of its energy). Nothing else leaves within 600 fs. No bond is left broken or new.", "the_trajectory_in_r²SCAN": {"fs": 600, "steps": 171, "the_projectile's_greatest_depth_Å": 0.66, "its_closest_approaches_Å": {"Mo": 2.16, "S": 2.01}, "what_came_clear": [{"what": "Ar", "through": "the top", "clear_after_fs": 337, "kinetic_energy_far_away_eV": 5.1, "degrees_from_the_normal": 22, "turned_by_degrees": 158, "cost_of_the_rest_of_its_way_when_taken_out_eV": 0.02}], "greatest_kinetic_energy_of_one_of_the_slab's_atoms_eV": {"S": {"in_the_trajectory": 1.71, "from_a_head-on_collision_of_two_free_atoms": 24.7}, "Mo": {"in_the_trajectory": 1.72, "from_a_head-on_collision_of_two_free_atoms": 20.75}}, "where_the_energy_is_at_the_end_eV": {"the_motion_of_all_that_left": 5.1, "the_motion_of_all_that_stayed": 7.13, "potential_energy": 7.76, "taken_up_by_friction": 4.91, "lost_by_the_total's_error": 0.11}, "some_steps": {"columns": ["fs", "the projectile's depth, Å", "its kinetic energy, eV", "its nearest atom, Å", "the slab's kinetic energy, eV", "the potential energy, eV"], "rows": [[1.2, -3.27, 25.02, "S 3.70", 0.0, -0.02], [7.1, -2.62, 24.86, "S 3.14", 0.0, 0.15], [13.1, -1.97, 23.81, "S 2.63", 0.01, 1.2], [19.3, -1.33, 20.02, "S 2.22", 0.2, 4.82], [26.5, -0.69, 12.31, "S 2.01", 1.67, 11.09], [39.1, 0.05, 4.07, "S 2.22", 4.79, 16.18], [80.6, 0.59, 0.02, "Mo 2.43", 4.84, 20.23], [164.8, 0.62, 0.01, "S 2.15", 4.83, 19.98], [261.8, -0.71, 1.89, "S 2.51", 5.48, 16.54], [307.9, -2.52, 4.92, "S 3.09", 8.88, 9.61], [334.2, -3.72, 5.12, "S 4.07", 9.05, 8.92], [374.7, null, null, null, 9.84, 7.75], [582.7, null, null, null, 8.19, 6.91]]}}, "the_hardest_collision": {"about": "The step with the greatest force on the projectile, before anything had left. Its potential energy counts from the slab at rest and the projectile far away, and is a single point in each method on r²SCAN's structures.", "fs": 26.5, "depth_Å": -0.69, "nearest_atom": "S", "distance_Å": 2.01, "r²SCAN_force_eV_per_Å": 13.9, "the_projectile's_kinetic_energy_eV": 12.31, "potential_energy_eV": {"r²SCAN": 11.1, "r²SCAN+rVV10": 10.9, "PBEsol": 10.01, "RPBE": 11.46, "HSE06": 10.94}, "the_methods'_spread": "1.45 eV, which is 6% of the impact's energy"}, "starting_structure": {"about": "36 atoms at and beneath the first contact, relaxed in r²SCAN. All places are in Cartesian Å, with x and y from the aim, and z from the host's top. The line of flight crosses x = y = 0 at z = -1.56.", "cell": [[-19.039, 0.0, 0.0], [-9.52, -16.488, 0.0], [0.0, 0.0, 17.1]], "r²SCAN_gap_on_these_k-points_eV": 1.78, "atoms": ["S 1.49 0.88 0.00", "S -0.09 -1.87 0.00", "S -1.68 0.88 0.00", "S 3.08 -1.87 0.00", "S -0.09 3.63 0.00", "S -3.27 -1.87 0.00", "S 4.67 0.88 0.00", "S 3.08 3.63 0.00", "S 1.49 -4.61 0.00", "S -3.27 3.63 0.00", "S -1.68 -4.61 0.00", "S -4.85 0.88 0.00", "Mo 1.49 -0.95 -1.56", "Mo -0.09 1.80 -1.56", "Mo -1.68 -0.95 -1.56", "Mo 3.08 1.80 -1.56", "Mo -0.09 -3.70 -1.56", "Mo -3.27 1.80 -1.56", "Mo 4.67 -0.95 -1.56", "Mo 1.49 4.55 -1.56", "Mo 3.08 -3.70 -1.56", "Mo -1.68 4.55 -1.56", "Mo -3.27 -3.70 -1.56", "Mo -4.85 -0.95 -1.56", "S 1.49 0.88 -3.11", "S -0.09 -1.87 -3.11", "S -1.68 0.88 -3.11", "S 3.08 -1.87 -3.11", "S -0.09 3.63 -3.11", "S -3.27 -1.87 -3.11", "S 4.67 0.88 -3.11", "S 3.08 3.63 -3.11", "S 1.49 -4.61 -3.11", "S -3.27 3.63 -3.11", "S -1.68 -4.61 -3.11", "S -4.85 0.88 -3.11"]}, "run_times": ["r²SCAN relaxation in VASP (108 atoms): 1,553 s on 32 vCPUs (AMD EPYC).", "single points of a free atom or molecule in VASP, in several spin states (r²SCAN) (1 atoms): 32 s on 16 vCPUs (AMD EPYC).", "a leg of a r²SCAN trajectory in VASP, 4 runs (109 atoms): 2,264 to 7,348 s each on 32 vCPUs (AMD EPYC, Intel Xeon).", "single points in VASP (r²SCAN, r²SCAN+rVV10, PBEsol, RPBE), 2 runs (108 to 109 atoms): 830 to 1,070 s each on 32 vCPUs (Intel Xeon).", "single points of a free atom or molecule in VASP, in several spin states (r²SCAN, r²SCAN+rVV10, PBEsol, RPBE) (1 atoms): 54 s on 16 vCPUs (AMD EPYC).", "r²SCAN single point in VASP, with Bader's charges by critic2 (108 atoms): 309 s on 32 vCPUs (AMD EPYC).", "single points in VASP (r²SCAN, HSE06), 2 runs (108 to 109 atoms): 3,628 to 4,335 s each on 32 vCPUs (AMD EPYC, Intel Xeon).", "single points of a free atom or molecule in VASP, in several spin states (r²SCAN, HSE06) (1 atoms): 52 s on 16 vCPUs (AMD EPYC)."]}